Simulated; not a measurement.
{"property": "local vibrational modes of a defect", "host": "rock-salt MgO", "formula": "MgO", "defect": "an interstitial H", "symbol": "H_i", "charge": "+1", "space_group_of_the_host": "Fm-3m", "series": ["Local modes of an interstitial atom in rock-salt MgO", "Local modes of H_i in rock-salt MgO, by charge", "Local modes of H_i(+1) across hosts"], "method": "Every value is calculated by DFT, and not measured, in the plane-wave PAW program VASP 6.6.1, and is in the meta-GGA r²SCAN unless it's under another method's name. The cell has 78 sites, on the lattice of r²SCAN in our DFT code, with one mean-value k-point, a cutoff of 500 eV and the PAW files H_GW, Mg and O_GW_new. Its charge has a uniform background, and its forces no correction for that. Each run began with a rough one in PBEsol, from neutral atoms, whose mismatch in charge can set off a BRMIX warning there. The form and spin that it starts from were the lowest at this charge in HSE06, in a search of many sites, shapes and spins in our DFT code, on an earlier build, in which this charge is stable for some Fermi levels. That leaves out states whose carrier spreads into the host's bands. Such a search misses a lower form in about 4% of cases. r²SCAN relaxed that start, and moved the light atom (H#1) by ±0.02 Å along three axes. The other force constants began as the perfect supercell's in r²SCAN, with guessed springs for new bonds. Those that a local mode needs were then calculated, by further moves along it, until at least 95% of it lay along calculated moves. That analysis is by our own code. To compare methods, the screened hybrid HSE06 and the GGAs PBEsol and RPBE were each set to relax the defect in that cell, and to move it there along the highest of those modes, up to three (only the highest of a degenerate set), allowing for a small change in their shape. All keep that one lattice. Each method's own would change its values. A stretch's anharmonic levels solve Schrödinger's equation on r²SCAN's curve along that mode alone. That leaves out its coupling to bends, rotation and the neighbours' own motion, which matters most for H between two atoms or in a strong hydrogen bond. There is no dispersion term, spin–orbit coupling, temperature or zero-point expansion of the lattice.", "lab_check": "For modes of H, r²SCAN passed a check against 43 measured lines, mostly stretches, in Si, Ge, III–V and II–VI compounds and oxides. Taking the anharmonic fundamental where one is given, it was 3.3% off on average and 12% at worst, and its changes between defects in one host were 15% off, with the right sign in all 61 that were over 3%. Ten of those stretches have only a harmonic value, which was 5% too high on average. With the same anharmonic shifts, HSE06 was about 4% off (mostly too high), PBEsol 6% (mostly too low) and RPBE 3%. Over both H and heavier atoms, 45 isotope shifts were 4.6% off. Most of the measured lines were read in abstracts, reviews and tables, and no mode in a gap of the host's bands was among them.", "known_error": "In 95 defects in oxides, nitrides and other crystals with wide gaps, a cell of about twice this size changed local modes by 0.5% on average and 2.6% at most, but for one that relaxed otherwise. A 2×2×2 k-mesh changed those of about 120 defects by 0.2% on average and 3% at most. Harder PAW files at 950 eV changed 115 defects' modes by 0.5% on average and 7% at most. Moving every atom changed three defects' by at most 0.2%. A mode near a band's edge can count as local in one cell and not in another, and one can be missed if it's weakly localised, above all in a gap, or if it lies mostly on a displaced neighbour. Under 1,000 cm⁻¹ HSE06's values, which come from its forces, are now and then rough. ", "definitions": "A local mode here lies outside the perfect crystal's phonon bands (over 1% above their top, or in a gap and 2.5% clear of them), and has at least 30% of its kinetic energy on the light atoms and their neighbours. The defect's other atoms may have modes of their own, which are given apart, and only where they were calculated and lie over 2% above the bands. The point group is that of the atoms within about 3 Å of the defect, to 0.05 Å. Modes that it makes degenerate are given as one, at their mean, since the cell's shape and its k-points can split them, and can lower the point group too. Wavenumbers are harmonic unless they're called anharmonic, and are for each element's commonest isotope. Whether a mode shows in infrared absorption or Raman scattering isn't calculated. A light atom's force constants and own wavenumbers are with every other atom held, along its three principal axes, and aren't lines of a spectrum. Its quartiles are those of the wavenumbers among which its kinetic energy along that axis is shared once all atoms move. Inside the host's bands these are rough, since they rest mostly on the perfect crystal's force constants, and are no sharp lines. A small v is a vacancy.", "structure_in_r²SCAN": {"shape": "One H lies between the sites, with 1 O at 0.97 Å.", "point_group": "C3v", "atoms_Å": {"H#1": "0.000 0.000 0.000", "O#2": "0.561 0.561 0.563", "Mg#3": "0.613 0.613 -1.726", "Mg#4": "0.613 -1.725 0.615", "Mg#5": "-1.725 0.613 0.615", "O#6": "-1.499 -1.499 0.563"}, "largest_force_left_eV/Å": 0.004}, "electrons_in_r²SCAN": {"net_spin_μB": 0, "least_gap_within_one_spin_at_the_k_point_eV": 6.34, "energies_of_other_net_spins_above_it_unrelaxed_eV": {"2 μB": 6.31}}, "top_of_the_host's_phonon_bands_in_r²SCAN": "703 cm⁻¹, from the force constants of a perfect cell of 160 sites. Those lack the long-range field of the longest longitudinal optical waves, which may lie higher, or in a gap. Without that field a gap among the optical bands can also close, and a mode in it then isn't listed.", "local_modes": [{"r²SCAN_wavenumber_cm⁻¹": 3454, "degeneracy": 1, "lies": "392% above the host's phonon bands", "motion": "It mainly stretches O#2–H#1.", "shares_of_its_kinetic_energy": {"H#1": 0.94, "O#2": 0.06}, "moves_for_a_longest_of_1": {"H#1": "-0.58 -0.58 -0.58", "O#2": "0.04 0.04 0.04"}, "changes_of_bonds_with_those_moves": {"H#1–O#2": 1.06, "H#1–Mg#4": -0.15, "H#1–Mg#5": -0.15, "H#1–Mg#3": -0.15}, "direction_of_H#1's_move": "0° from a ⟨111⟩ direction", "isotopes_in_r²SCAN": [{"change": "D in place of H at H#1", "wavenumber_cm⁻¹": 2520, "shift_cm⁻¹": -934.6, "ratio_of_H's_to_D's": 1.371}, {"change": "¹⁸O in place of ¹⁶O at O#2", "wavenumber_cm⁻¹": 3442, "shift_cm⁻¹": -12.1}], "anharmonic_in_r²SCAN": {"fundamental_cm⁻¹": 3209, "change_from_the_harmonic_%": -7.1, "first_overtone_cm⁻¹": 6154, "fundamental_with_D_cm⁻¹": 2391, "ratio_of_H's_to_D's": 1.342, "change_in_O#2–H#1_in_Å_and_energy_in_eV": ["-0.258 2.984", "-0.129 0.495", "0.000 0.000", "0.129 0.250", "0.258 0.726", "0.387 1.200", "0.516 1.588"]}, "by_method_cm⁻¹": {"r²SCAN": 3454, "HSE06": 3558, "PBEsol": 3218, "RPBE": 3318}, "methods'_range_as_%_of_their_mean": 10.1}, {"r²SCAN_wavenumber_cm⁻¹": 1117, "degeneracy": 2, "split_in_this_cell_into_cm⁻¹": [1118, 1116], "lies": "59% above the host's phonon bands", "motion": "H#1 moves across its bond to O#2: a bend, or wag.", "shares_of_its_kinetic_energy": {"H#1": 0.92, "Mg#3": 0.02, "Mg#4": 0.02, "Mg#5": 0.02}, "isotopes_in_r²SCAN": [{"change": "D in place of H at H#1", "wavenumber_cm⁻¹": 826, "shift_cm⁻¹": -290.8, "ratio_of_H's_to_D's": 1.352}], "by_method_cm⁻¹": {"r²SCAN": 1118, "HSE06": 1127, "PBEsol": 1137, "RPBE": 1133}, "methods'_range_as_%_of_their_mean": 1.7}], "light_atoms_in_r²SCAN": [{"atom": "H#1", "neighbours_Å": {"O#2": 0.973, "Mg#4": 1.931, "Mg#5": 1.931, "Mg#3": 1.931}, "nearest_N_O_or_F_that_it_faces": "O#6, at 2.19 Å from it and 2.91 Å from O#2, with an angle of 130° at the H", "principal_axes": [{"axis": "-0.58 -0.58 -0.58", "force_constant_eV/Å²": 41.5, "own_wavenumber_cm⁻¹": 3345, "quartiles_cm⁻¹": [3450, 3450, 3450]}, {"axis": "0.02 -0.72 0.70", "force_constant_eV/Å²": 4.3, "own_wavenumber_cm⁻¹": 1077, "quartiles_cm⁻¹": [1120, 1120, 1120]}, {"axis": "-0.82 0.39 0.42", "force_constant_eV/Å²": 4.28, "own_wavenumber_cm⁻¹": 1075, "quartiles_cm⁻¹": [1120, 1120, 1120]}], "harmonic_zero_point_energy_saved_by_D_meV": 96}], "bonds_by_method_Å": {"H#1–O#2": {"r²SCAN": 0.973, "HSE06": 0.968, "PBEsol": 0.993, "RPBE": 0.982}, "H#1···O#6": {"r²SCAN": 2.193, "HSE06": 2.192, "PBEsol": 2.165, "RPBE": 2.181}}, "host_crystal": {"primitive_cell_Å": ["2.1019 -2.1019 0.0000", "-2.1019 0.0000 -2.1019", "2.1019 2.1019 0.0000"], "supercell_matrices": {"78 sites": [[-1, 3, 1], [1, 3, 4], [4, 3, 2]]}}, "run_times": ["r²SCAN relaxation, force constants and local modes, in VASP, in the small cell (79 atoms): 1,650 s on 16 vCPUs (AMD EPYC).", "HSE06 relaxation and displacements, in VASP, in the small cell (79 atoms): 591 s on 32 vCPUs (AMD EPYC).", "PBEsol relaxation and displacements, in VASP, in the small cell (79 atoms): 184 s on 16 vCPUs (AMD EPYC).", "RPBE relaxation and displacements, in VASP, in the small cell (79 atoms): 182 s on 16 vCPUs (AMD EPYC).", "r²SCAN single point at another spin, in VASP, in the small cell (79 atoms): 148 s on 16 vCPUs (AMD EPYC)."]}